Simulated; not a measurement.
{"formula": "EuZnPH", "space_group": "P6_3mc", "property": "plasma frequency and Fermi velocity", "method": {"name": "r²SCAN", "program": "The DFT code and BoltzTraP2 26.3.1", "known_error": "In our tests on 28 metals, its plasma frequencies missed the measured ones by 13% in the median and were mostly too high, most of all in the magnets Fe and FeSn, at 1.7 and 2.6 times the measured."}, "notes": ["BoltzTraP2 interpolated the bands from 120 irreducible k-points. The sums over the Fermi surface are at 300 K, without spin–orbit coupling. The plasma frequency is Drude's, unscreened. All electrons are taken to have one mean free path λ, which isn't calculated. Correlations that make electrons heavier are left out.", "r²SCAN puts europium's filled 4f states too high, so the real crystal may be a semiconductor, with no Fermi surface.", "These are the figures of the magnetic order that is given, and can change much with that order.", "The remaining notes are on the crystal's structure and ground state.", "r²SCAN can make the volume of a compound of divalent Eu 5% too small.", "r²SCAN can choose the wrong magnetic order in a metal."], "caution": "Some of these results are doubtful; see the notes after them.", "structure": {"cell": {"a": 4.064, "c": 9.766}, "sites": [["Eu", "2b", "1/3", "2/3", 0], ["Zn", "2a", 0, 0, 0.2481], ["P", "2b", "1/3", "2/3", 0.3107], ["H", "2a", 0, 0, 0.0739]], "relaxed_in": "r²SCAN", "starting_structure": "a guess, made by putting other elements into another crystal's structure, and relaxing or resizing it with learned potentials"}, "values": {"plasma_frequency_eV": 1.03, "rms_fermi_velocity_1e5_m_per_s": 2.09, "resistivity_times_mean_free_path_1e-16_ohm_m2": 117, "lowest_plasma_frequency_eV": 1.02, "highest_plasma_frequency_eV": 1.04, "resistivity_times_mean_free_path_along_best_axis_1e-16_ohm_m2": 113, "resistivity_times_mean_free_path_along_worst_axis_1e-16_ohm_m2": 120, "spin_polarisation_of_current_percent": 62}, "ground_state": {"method": "r²SCAN", "program": "dft", "energy_above_hull_meV_per_atom": 0, "magnetic_order": "ferromagnetic"}, "notes_on_the_results": {"notes": ["The plasma frequency is 1.02 eV in the ab plane and 1.04 along c, with a root mean square of 1.03.", "The resistivity times λ is 120 × 10⁻¹⁶ Ω m² in the ab plane and 113 along c, with a harmonic mean of 117.", "The mean plasma frequency is 0.93 eV for the majority spin and 0.45 eV for the minority spin, which add in squares. In these sums the two spins have 0.15 and 0.01 states per eV and atom, with root-mean-square velocities of 1.97 and 3.10 × 10⁵ m/s. With one relaxation time, the current's spin polarisation is 62%, in favour of the majority spin.", "In this method it has few carriers, whose number rests on a slight overlap of the bands, so these figures are only rough.", "The remaining notes are on the crystal's structure and ground state.", "r²SCAN puts europium's filled 4f states too high, which often closes a gap, and then makes its magnetic order unreliable. In that functional the crystal's electrons nearly fill whole bands, so the real one may well be a semiconductor."]}, "run_times": {"this_property": ["r²SCAN single point with band energies, 3 runs (8 atoms, 864 k-points, spin-polarised): from 22 s (bands at 57 k-points) to 32 s (bands at 320 k-points) on 16 vCPUs, summing to 79 s.", "BoltzTraP2, band interpolation and Boltzmann transport, 2 runs (8 atoms, 16 bands): 11 s (120 irreducible k-points) and 13 s (57 irreducible k-points) on 4 vCPUs (AMD EPYC).", "Together these used 23 vCPU-minutes."]}}